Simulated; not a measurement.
{"material": "Pm-3m ScPt(111) on P-3m1 ThCu₂P₂(0001)", "family": "metals on semiconductors and insulators", "design": {"substrate": "ThCu2P2", "film": "ScPt", "fit": 1}, "method": "One abrupt interface between two stoichiometric slabs in vacuum, at 0 K, with the film strained to the substrate. Indices are on the axes of each space group's standard setting. Each crystal was relaxed beforehand in r²SCAN+rVV10 in VASP. The learned potential PET-MAD ranked its faces and endings, and with D3 chose the arrangement, and but for magnetic metals and some other magnets set the film's thinning and inner displacements and each slab's far face, which DFT holds as they are. r²SCAN+rVV10 in our DFT code (PAW, 480 eV, dipole correction) relaxed up to 6 Å on each side of the interface, and the same atoms of each slab alone, for up to three pairs of endings. The values are those of the pair with the highest work of separation less the cost of its two cuts, which is the potential's less what the bare slabs gain in DFT. Band edges are those of the unstrained bulk crystals in HSE06, plus any spin–orbit shift from r²SCAN in VASP, lined up by the atoms' potentials in each slab's middle, and followed to the interface along any field there.", "check_against_measurements": {"summary": "The barriers were compared with published measurements on 249 pairs, whatever face was measured and with a pair's two barriers related by its measured gap, and were 0.45 eV off for electrons and 0.53 for holes (root mean square), with the largest misses on wide gaps. Their differences between two substrates under one metal beat predicting none, though for electrons only narrowly without the gaps of over 5 eV, but those between two metals on one substrate didn't: they were 0.44 eV off against 0.38, though 70% of those measured at 0.2 eV or more had the right sign. The works were compared with those of 62 pairs, mostly from liquid drops on ceramics or glass and then raised by 28% (the median by which the solid metals' calculated surface energies exceed their liquids' measured surface tensions), and were 0.76 J/m² too high on average, most of all on nitrides, SiC and diamond, and their differences were worse than predicting none (1.04 against 0.54 J/m²). The dipole is unchecked. Where two metals' barriers were calculated to differ by 0.65 eV or more, the measured difference was typically a third of that, so a ranking of metals is the calculation's, and may not hold in real contacts. The 25 electron barriers that were calculated at 0.6 eV or less, with 1.5 eV or more for holes, were 0.5 eV too low on average. About a fifth of the library was added after this comparison: most of its magnets, ordered alloys and semimetals, every crystal of over 24 atoms, and those with Pr, Nd or a noble gas. Eleven electron barriers with those metals, seven of them Cr's, were then 0.77 eV off, or 0.43 without Cr on BN, which was 2.2 eV too low. Three more were stopped unfinished.", "properties": {"electron barrier": {"bar": "missed, with an error in a change of substrate of 0.63 eV, against a bar of 0.40 and 1.31 for predicting no change", "least_change_taken_as_resolved": "0.65 eV"}, "hole barrier": {"bar": "missed, with an error in a change of substrate of 0.80 eV, against a bar of 0.40 and 1.71 for predicting no change", "least_change_taken_as_resolved": "0.8 eV"}}, "failed": {"a barrier's change between two metals on one substrate": "an error of 0.44 eV, against a bar of 0.40 and 0.38 for predicting no change", "work of separation": "an error in a change of 1.04 J/m², against a bar of 0.45 and 0.54 for predicting no change"}}, "known_limit": "Against measurements of liquid metals on crystals with a gap, this method's works of separation did worse than predicting no change. They are those of ideal, clean faces, and can be many times the measured ones, above all on diamond, SiC and nitrides.", "warnings": ["Nothing tests how far the two crystals would react in time, or whether this interface could be grown. Other faces, endings or oxygen contents can give very different values."], "caution": "Some of these results are doubtful; see the notes after them.", "substrate": {"formula": "ThCu2P2", "space_group": "P-3m1", "lattice_lengths_A": [3.998, 3.998, 6.475], "face": "(0001)", "cells_in_the_ending": 1, "outer_planes_before_relaxing": "Cu, P at 0.6 Å, Th at 2.4 Å", "on_the_relaxed_bare_face": "each element's outermost atom lies at a depth of 0.0 Å for Cu, 0.3 Å for P and 2.1 Å for Th", "hse06_gap_eV": 0.35, "r2scan_rvv10_gap_without_spin_orbit_coupling_eV": 0.2, "spin_orbit_coupling_included": true, "bare_ionisation_energy_eV": 4.84, "bare_electron_affinity_eV": 4.49}, "film": {"formula": "ScPt", "space_group": "Pm-3m", "lattice_lengths_A": [3.282, 3.282, 3.282], "face": "(111)", "cells_in_the_ending": 1, "outer_planes_before_relaxing": "Pt, Sc at 0.9 Å, Pt at 1.9 Å, Sc at 2.8 Å", "on_the_relaxed_bare_face": "each element's outermost atom lies at a depth of 0.0 Å for Pt and 0.5 Å for Sc", "note": "The lattice lengths are the unstrained crystal's, and the bare levels the strained film's.", "bare_work_function_eV": 4.36}, "fit": "3 cells of ScPt(111) on 4 of ThCu₂P₂(0001), with [11-2] along [11-20], in 55.4 Å² and 122 atoms; the film is strained by −0.5% and −0.5% in the plane and +0.7% along its normal", "values": {"electron_barrier_eV": -0.02, "hole_barrier_eV": 0.37, "work_of_separation_J_per_m2": 2.0, "shortest_distance_across_A": 2.48, "interface_dipole_eV": -0.11}, "standard_errors": {"electron_barrier_eV": 0.2, "hole_barrier_eV": 0.2, "interface_dipole_eV": 0.2}, "definitions": {"electron_barrier_eV": "The substrate's conduction edge less the Fermi level.", "hole_barrier_eV": "The Fermi level less the substrate's valence edge.", "work_of_separation_J_per_m2": "The energy to part the interface into two relaxed slabs, with the film still strained.", "shortest_distance_across_A": "The shortest distance between an atom of the substrate and one of the film.", "interface_dipole_eV": "How far joining raises the film's levels against the substrate's, from where a common vacuum level puts them.", "standard_errors": "Rough allowances for tied endings, a field in a slab, charge in r²SCAN's bands or a semimetal's gap on the k-mesh. They aren't statistical, and leave out the method's own error."}, "search": ["the learned potential PET-MAD, with D3's dispersion, relaxed 32 placings of 2 pairs of endings, and has a work of separation of 2.24 J/m² for this one", "ThCu₂P₂ ends, before relaxing and in one cell of its face, in Cu, P at 0.6 Å, Th at 2.4 Å", "ScPt ends, before relaxing and in one cell of its face, in Pt, Sc at 0.9 Å, Pt at 1.9 Å, Sc at 2.8 Å"], "other_endings": ["in the same DFT with ScPt ending in Sc, Pt at 0.9 Å, Sc at 1.9 Å, Pt at 2.8 Å, which ranks 0.23 J/m² behind: electron barrier −0.15 eV, hole barrier 0.50 eV, dipole −1.58 eV and work of separation 1.76 J/m², with a bare work function of 2.77 eV for ScPt and Sc–Cu nearest across (its joined cell's furthest atom, of Sc, moved 0.83 Å; less sure, for charge in r²SCAN's own bands and a negative barrier)"], "bonding": "shortest distance across 2.48 Å (Pt–P, the film's atom first); contacts within 1.17 times their covalent radii and 0.7 Å of both atoms' shortest: Pt–P 5.4 per nm² at 2.48–2.51 Å, Pt–Cu 12.6 per nm² at 2.52–3.09 Å, Sc–Cu 10.8 per nm² at 2.80–3.41 Å, Sc–P 5.4 per nm² at 2.97–2.99 Å", "structure": {"cell_A": [[7.996, 0.0, 0.0], [-3.998, 6.924, 0.0], [0.0, 0.0, 50.4]], "symbols": "Cu P Th P Cu Cu P Th P Cu Cu P Th P Cu Cu P Th P Cu Cu P Th P Cu Cu P Th P Cu Cu P Th P Cu Cu P Th P Cu Cu P Th P Cu Cu P Th P Cu Cu P Th P Cu Cu P Th P Cu Cu P Th P Cu Cu P Th P Cu Cu P Th P Cu Cu P Th P Cu Sc Pt Sc Pt Sc Pt Sc Pt Sc Pt Sc Pt Sc Pt Sc Pt Sc Pt Sc Pt Sc Pt Sc Pt Sc Pt Sc Pt Sc Pt Sc Pt Sc Pt Sc Pt Sc Pt Sc Pt Sc Pt", "substrate_atoms": 80, "positions_from_the_learned_potential_A": [[2.0, 1.15, 6.54], [-0.0, 2.31, 6.76], [3.99, 6.92, 8.55], [2.0, 1.15, 10.28], [0.0, 2.31, 10.92], [2.0, 1.15, 12.68], [0.0, 2.31, 13.29], [0.0, 0.0, 15.03], [2.0, 1.15, 16.78], [0.0, 2.31, 17.39], [2.0, 1.15, 19.15], [0.0, 2.31, 19.77], [0.0, 0.0, 21.51], [2.0, 1.15, 23.25], [0.0, 2.31, 23.87], [2.02, 1.39, 25.66], [0.03, 2.52, 26.25], [0.03, 0.23, 28.01], [2.03, 1.35, 29.9], [0.04, 2.51, 30.56], [-0.0, 4.61, 6.54], [-2.0, 5.77, 6.76], [5.99, 3.46, 8.55], [-0.0, 4.62, 10.28], [-2.0, 5.77, 10.92], [0.0, 4.62, 12.68], [-2.0, 5.77, 13.29], [-2.0, 3.46, 15.03], [0.0, 4.62, 16.78], [-2.0, 5.77, 17.39], [0.0, 4.62, 19.15], [-2.0, 5.77, 19.77], [-2.0, 3.46, 21.51], [0.0, 4.62, 23.25], [-2.0, 5.77, 23.87], [0.03, 4.84, 25.66], [-1.98, 5.97, 26.26], [-1.95, 3.64, 28.0], [0.03, 4.82, 29.9], [-1.96, 5.91, 29.99], [5.99, 1.15, 6.54], [3.99, 2.31, 6.76], [-0.0, 6.92, 8.55], [6.0, 1.15, 10.28], [4.0, 2.31, 10.92], [6.0, 1.15, 12.68], [4.0, 2.31, 13.29], [4.0, -0.0, 15.03], [6.0, 1.15, 16.78], [4.0, 2.31, 17.39], [6.0, 1.15, 19.15], [4.0, 2.31, 19.77], [4.0, -0.0, 21.51], [6.0, 1.15, 23.25], [4.0, 2.31, 23.87], [6.03, 1.39, 25.65], [4.02, 2.53, 26.27], [4.03, 0.2, 27.96], [6.02, 1.36, 29.89], [3.98, 2.53, 29.98], [3.99, 4.61, 6.54], [1.99, 5.77, 6.76], [1.99, 3.46, 8.55], [4.0, 4.62, 10.28], [2.0, 5.77, 10.92], [4.0, 4.62, 12.68], [2.0, 5.77, 13.29], [2.0, 3.46, 15.03], [4.0, 4.62, 16.78], [2.0, 5.77, 17.39], [4.0, 4.62, 19.15], [2.0, 5.77, 19.77], [2.0, 3.46, 21.51], [4.0, 4.62, 23.25], [2.0, 5.77, 23.87], [4.03, 4.84, 25.66], [2.04, 5.98, 26.27], [2.0, 3.65, 28.0], [4.02, 4.81, 29.73], [2.07, 6.01, 29.99], [2.71, 2.55, 43.86], [1.37, 4.85, 42.93], [4.04, 4.85, 42.09], [2.71, 2.54, 41.15], [1.38, 4.85, 40.16], [4.04, 4.85, 39.27], [2.71, 2.54, 38.31], [1.38, 4.85, 37.36], [4.04, 4.84, 36.38], [2.69, 2.54, 35.41], [1.4, 4.82, 34.55], [4.04, 4.84, 33.56], [2.79, 2.42, 32.52], [1.37, 4.59, 31.94], [-1.29, 4.86, 43.86], [1.37, 0.24, 42.93], [4.04, 0.24, 42.09], [-1.29, 4.85, 41.15], [1.38, 0.24, 40.16], [4.04, 0.24, 39.27], [-1.29, 4.85, 38.31], [1.38, 0.24, 37.36], [4.05, 0.23, 36.49], [-1.28, 4.82, 35.43], [1.35, 0.21, 34.56], [4.04, 0.22, 33.88], [-1.24, 4.96, 32.53], [1.17, 0.33, 31.95], [6.7, 0.24, 43.86], [5.37, 2.55, 42.93], [0.04, 2.55, 42.09], [6.7, 0.24, 41.15], [5.38, 2.54, 40.16], [0.05, 2.54, 39.27], [6.71, 0.24, 38.31], [5.38, 2.54, 37.36], [0.05, 2.53, 36.41], [6.72, 0.24, 35.42], [5.38, 2.56, 34.54], [0.04, 2.52, 33.59], [6.56, 0.2, 32.52], [5.58, 2.65, 31.93]], "relaxed_positions_A": [[2.0, 1.15, 6.54], [-0.0, 2.31, 6.76], [3.99, 6.92, 8.55], [2.0, 1.15, 10.28], [0.0, 2.31, 10.92], [2.0, 1.15, 12.68], [0.0, 2.31, 13.29], [0.0, 0.0, 15.03], [2.0, 1.15, 16.78], [0.0, 2.31, 17.39], [2.0, 1.15, 19.15], [0.0, 2.31, 19.77], [0.0, 0.0, 21.51], [2.0, 1.15, 23.25], [0.0, 2.31, 23.87], [2.01, 1.37, 25.62], [0.02, 2.52, 26.22], [0.03, 0.22, 27.98], [2.02, 1.35, 29.87], [0.02, 2.51, 30.55], [-0.0, 4.61, 6.54], [-2.0, 5.77, 6.76], [5.99, 3.46, 8.55], [-0.0, 4.62, 10.28], [-2.0, 5.77, 10.92], [0.0, 4.62, 12.68], [-2.0, 5.77, 13.29], [-2.0, 3.46, 15.03], [0.0, 4.62, 16.78], [-2.0, 5.77, 17.39], [0.0, 4.62, 19.15], [-2.0, 5.77, 19.77], [-2.0, 3.46, 21.51], [0.0, 4.62, 23.25], [-2.0, 5.77, 23.87], [0.02, 4.83, 25.62], [-1.98, 5.97, 26.23], [-1.96, 3.64, 27.99], [0.03, 4.82, 29.86], [-1.97, 5.91, 30.02], [5.99, 1.15, 6.54], [3.99, 2.31, 6.76], [-0.0, 6.92, 8.55], [6.0, 1.15, 10.28], [4.0, 2.31, 10.92], [6.0, 1.15, 12.68], [4.0, 2.31, 13.29], [4.0, 0.0, 15.03], [6.0, 1.15, 16.78], [4.0, 2.31, 17.39], [6.0, 1.15, 19.15], [4.0, 2.31, 19.77], [4.0, 0.0, 21.51], [6.0, 1.15, 23.25], [4.0, 2.31, 23.87], [6.02, 1.37, 25.63], [4.02, 2.52, 26.22], [4.02, 0.2, 27.93], [6.01, 1.36, 29.87], [3.97, 2.54, 30.01], [3.99, 4.61, 6.54], [1.99, 5.77, 6.76], [1.99, 3.46, 8.55], [4.0, 4.62, 10.28], [2.0, 5.77, 10.92], [4.0, 4.62, 12.68], [2.0, 5.77, 13.29], [2.0, 3.46, 15.03], [4.0, 4.62, 16.78], [2.0, 5.77, 17.39], [4.0, 4.62, 19.15], [2.0, 5.77, 19.77], [2.0, 3.46, 21.51], [4.0, 4.62, 23.25], [2.0, 5.77, 23.87], [4.02, 4.83, 25.64], [2.03, 5.97, 26.23], [2.0, 3.66, 27.98], [4.02, 4.82, 29.69], [2.07, 6.01, 30.01], [2.68, 2.5, 43.9], [1.35, 4.81, 42.97], [4.02, 4.8, 42.13], [2.69, 2.49, 41.19], [1.36, 4.8, 40.2], [4.02, 4.8, 39.32], [2.69, 2.5, 38.35], [1.36, 4.8, 37.4], [4.03, 4.82, 36.4], [2.69, 2.52, 35.5], [1.39, 4.8, 34.57], [4.04, 4.82, 33.59], [2.79, 2.4, 32.55], [1.36, 4.58, 31.96], [-1.31, 4.81, 43.9], [1.35, 0.19, 42.97], [4.02, 0.19, 42.13], [-1.31, 4.8, 41.19], [1.36, 0.19, 40.2], [4.02, 0.19, 39.32], [-1.31, 4.8, 38.35], [1.36, 0.19, 37.4], [4.03, 0.2, 36.49], [-1.29, 4.8, 35.48], [1.35, 0.2, 34.57], [4.04, 0.22, 33.86], [-1.25, 4.94, 32.55], [1.16, 0.33, 31.97], [6.68, 0.19, 43.9], [5.35, 2.5, 42.97], [0.02, 2.5, 42.13], [6.68, 0.19, 41.19], [5.35, 2.49, 40.2], [0.02, 2.5, 39.32], [6.69, 0.19, 38.35], [5.36, 2.5, 37.4], [0.04, 2.51, 36.44], [6.72, 0.22, 35.47], [5.38, 2.54, 34.58], [0.04, 2.52, 33.64], [6.57, 0.18, 32.54], [5.57, 2.62, 31.97]], "largest_force_eV_per_A": 0.011}, "notes_on_the_results": {"warnings": ["The Fermi level has reached r²SCAN's own valence band, whose carriers hold it back, so the barriers are less sure. The edges are read just behind the relaxed atoms.", "A negative barrier's size isn't reliable, since the edges were corrected after the charge had settled, and the k-mesh misses the band's extremum. It means that there is little or no barrier, and that the other is about the gap."]}, "run_times": ["structure search with the learned potential PET-MAD and D3 (122 atoms): 134 s on 16 vCPUs (AMD EPYC).", "r²SCAN+rVV10 potentials and edges of a bulk crystal in our DFT code (5 atoms): 8 s on 16 vCPUs (AMD EPYC).", "HSE06 band edges of a bulk crystal in our DFT code (5 atoms): 13 s on 16 vCPUs (Intel Xeon).", "r²SCAN+rVV10 relaxation of a slab in our DFT code, 5 runs (42 to 122 atoms): 45 to 250 s each on 16 vCPUs (AMD EPYC, Intel Xeon).", "r²SCAN+rVV10 single point of a slab in our DFT code, 2 runs (122 atoms): 338 to 403 s each on 60 vCPUs (Intel Xeon).", "r²SCAN+rVV10 single point of a slab in our DFT code, 3 runs (42 to 80 atoms): 71 to 282 s each on 16 vCPUs (AMD EPYC, Intel Xeon)."]}